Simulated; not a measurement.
{"formula": "Cs3Rb2AuBi2", "space_group": "R-3m", "property": "band gap", "method": {"name": "HSE06, without phonons or spin–orbit coupling, but for the values that name the coupling", "program": "dft", "known_error": "In our tests on 56 compounds of Tl, Pb or Bi, HSE06 without spin–orbit coupling missed the measured gap by 0.5 eV on average, and was usually too wide."}, "notes": ["The change that spin–orbit coupling makes to the gap is from HSE06 made self-consistent with it.", "In our tests on 16 gaps under 4 eV, HSE06 with the coupling was 0.2 eV narrower than measured on average, and it can be 1 eV narrower in an ionic crystal.", "Coordinates of k are in the reciprocal axes of the conventional cell."], "structure": {"cell": {"a": 6.353, "c": 29.999}, "sites": [["Cs", "3a", 0, 0, 0], ["Cs", "6c", 0, 0, 0.1396], ["Rb", "6c", 0, 0, 0.2839], ["Au", "3b", 0, 0, 0.5], ["Bi", "6c", 0, 0, 0.4086]], "relaxed_in": "r²SCAN+rVV10", "starting_structure": "a guess, made by putting other elements into another crystal's structure, and relaxing or resizing it with learned potentials"}, "values": {"band_gap_eV": 1.1, "gap_type": "indirect", "valence_top_at": "zone-boundary point k = (0.5, 0, 0.5)", "conduction_bottom_at": "Γ", "least_direct_gap_eV": 1.46, "least_direct_gap_at": "Γ", "band_gap_with_spin_orbit_eV": 0.67, "least_direct_gap_with_spin_orbit_eV": 1.06}, "ground_state": {"method": "r²SCAN+rVV10", "program": "dft", "energy_above_hull_meV_per_atom": 0, "band_gap_eV": 0.97, "band_gap_with_spin_orbit_eV": 0.61, "magnetic_order": "none"}, "run_times": {"this_property": ["HSE06 single point with band energies, 2 runs (8 atoms): 22 s (49 k-points, bands at 4 k-points) and 23 s (16 k-points, bands at 2 k-points) on 16 vCPUs (Intel Xeon).", "HSE06+SOC single point with band energies (8 atoms, 16 k-points, bands at 2 k-points): 52 s on 16 vCPUs (AMD EPYC).", "Together these used 26 vCPU-minutes."]}}